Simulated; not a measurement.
{"formula": "SrMg3TiN4", "space_group": "I4_1/a", "property": "orbital make-up of the electronic states", "method": {"name": "r²SCAN, with Löwdin's projections of the states", "program": "our DFT code", "known_error": "In our tests on 61 crystals, our DFT code and VASP agreed within 0.05 eV on a centre and 1 point on a share nine times in ten, but another choice of orbitals often changes a share by 10 to 60% of itself, and typically moves a centre by 0.1 eV, or by 0.3 for an early metal's d and 0.7 for a metal's p."}, "notes": ["Our DFT code projects the states on free atoms' orbitals, made orthogonal by Löwdin's method, and our own script averages over energy, so counts and shares are approximate.", "A shell's centre is the mean energy of the middle 80% of its filled states, over all its element's atoms, and its marks are the means around their 10% and 90% points. Its count includes its share of the bonds, so a formally empty shell has one too.", "What a shell has below the lowest energy that is counted, as in the 2s bands of N, O and F, is left out, so its count can be short.", "Energies are from the valence-band top, and states are counted down to −12 eV. A shell may have gaps between its marks, so its centre is a mean and needn't be a level. Weight in a distant band can pull a mark far out, and the centre too.", "The shares of the highest filled and the lowest empty state are means over any states that are degenerate with them. Those within 0.3 eV can differ, since a flatter band nearby can outweigh that state.", "The empty d shell of Sr is projected on for the shares, and not for the counts.", "The d shell of Sr is wide enough to take in part of the neighbours' states, so its weight in the filled states can be too high.", "The remaining notes are on the crystal's structure and ground state.", "The gap in r²SCAN is typically 20 to 30% too narrow, by our tests."], "caution": "Some of these results are doubtful; see the notes after them.", "structure": {"origin_choice": 2, "cell": {"a": 11.845, "c": 13.731}, "sites": [["Sr", "16f", 0.2446, 0.0042, 0.3155], ["Mg", "16f", 0.0158, 0.4021, 0.8177], ["Mg", "16f", 0.023, 0.4083, 0.5596], ["Mg", "16f", 0.0237, 0.4078, 0.0626], ["Ti", "16f", 0.0273, 0.4205, 0.31], ["N", "16f", 0.0631, 0.0862, 0.4276], ["N", "16f", 0.0657, 0.0787, 0.1943], ["N", "16f", 0.0758, 0.0759, 0.6864], ["N", "16f", 0.0848, 0.0837, 0.9422]], "relaxed_in": "r²SCAN", "starting_structure": "a guess, made by putting other elements into another crystal's structure, and relaxing or resizing it with learned potentials"}, "values": {"filled_shells": {"Ti 3d": {"electrons_per_atom": 2.3, "centre_eV": -2.08, "lower_mark_eV": -3.4, "upper_mark_eV": -1.0}, "N 2p": {"electrons_per_atom": 4.7, "centre_eV": -1.64, "lower_mark_eV": -3.3, "upper_mark_eV": -0.4}}, "shares_within_0.3_eV_of_the_valence_band_top_percent": {"N 2p": 93, "Ti 3d": 2, "Sr 4d": 1, "the rest": 4}, "shares_within_0.3_eV_of_the_conduction_band_bottom_percent": {"Ti 3d": 33, "Sr 4d": 12, "N 2p": 7, "the rest": 47}, "shares_of_the_highest_filled_state_percent": {"N 2p": 95, "Ti 3d": 1, "the rest": 3}, "shares_of_the_lowest_empty_state_percent": {"Ti 3d": 11, "N 2p": 7, "Sr 4d": 1, "the rest": 82}}, "ground_state": {"method": "r²SCAN", "program": "our DFT code", "energy_above_hull_meV_per_atom": 0, "magnetic_order": "none"}, "notes_on_the_results": {"notes": ["The rest of the states lies in shells that aren't named, such as most elements' outer s, or in no orbital, as between the atoms. At the conduction-band bottom it is so large that the named shells are a poor description. Most metals' empty p shells aren't projected on, so their neighbours' counts and shares take in part of that weight."]}, "run_times": {"this_property": ["Our DFT code, r²SCAN single point with density of states, 2 runs (72 atoms, 3×3×3 k-mesh, 7×7×7 k-mesh for the density of states): 6.9 to 7.2 min each on 16 vCPUs (Intel Xeon).", "Of these, the runs added for the analysis of the shells (methods run: r²SCAN) used 1.8 vCPU-hours.", "Of these, the runs added for the analysis of the band edges (methods run: r²SCAN) used 1.9 vCPU-hours.", "A calculation may also rest on runs that weren't added for it."]}}